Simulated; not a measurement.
{"formula": "La5Ge2P2", "space_group": "Cmce", "property": "plasma frequency and Fermi velocity", "method": {"name": "r²SCAN+rVV10", "program": "The DFT code and BoltzTraP2 26.3.1", "known_error": "In our tests on 28 metals, its plasma frequencies missed the measured ones by 13% in the median and were mostly too high, most of all in the magnets Fe and FeSn, at 1.7 and 2.6 times the measured."}, "notes": ["BoltzTraP2 interpolated the bands from 1332 irreducible k-points. The sums over the Fermi surface are at 300 K, without spin–orbit coupling. The plasma frequency is Drude's, unscreened. All electrons are taken to have one mean free path λ, which isn't calculated. Correlations that make electrons heavier are left out."], "values": {"plasma_frequency_eV": 1.81, "rms_fermi_velocity_1e5_m_per_s": 2.05, "resistivity_times_mean_free_path_1e-16_ohm_m2": 32.9, "lowest_plasma_frequency_eV": 1.54, "highest_plasma_frequency_eV": 1.99, "resistivity_times_mean_free_path_along_best_axis_1e-16_ohm_m2": 27.8, "resistivity_times_mean_free_path_along_worst_axis_1e-16_ohm_m2": 44.5}, "structure": {"cell": {"a": 15.088, "b": 7.968, "c": 8.099}, "sites": [["La", "4a", 0, 0, 0], ["La", "16g", 0.1433, 0.1756, 0.3319], ["Ge", "8f", 0, 0.1193, 0.62], ["P", "8d", 0.1997, 0, 0]], "relaxed_in": "r²SCAN+rVV10", "starting_structure": "a guess, made by putting other elements into a known structure and scaling its cell"}, "ground_state": {"method": "r²SCAN+rVV10", "program": "dft", "energy_above_hull_meV_per_atom": 51, "magnetic_order": "none"}, "notes_on_the_results": {"notes": ["The plasma frequency is 1.99 eV along b, 1.88 along a and 1.54 along c, with a root mean square of 1.81. On their own k-mesh, these sums have 0.81 states per eV and atom at the Fermi level.", "The resistivity times λ is 27.8 × 10⁻¹⁶ Ω m² along b, 30.4 along a and 44.5 along c, with a harmonic mean of 32.9."]}, "run_times": {"this_property": ["r²SCAN+rVV10 single point with band energies, 10 runs (18 atoms, 90 k-points): from 17 s (bands at 36 k-points) to 3.8 min (bands at 320 k-points) on 16 vCPUs, summing to 14 min.", "BoltzTraP2, band interpolation and Boltzmann transport, 5 runs (18 atoms, 8 bands): from 4 s (36 irreducible k-points) to 16 s (1,332 irreducible k-points) on 4 vCPUs (AMD EPYC), summing to 34 s.", "Together these used 3.7 vCPU-hours."]}}